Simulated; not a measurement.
{"material": "amorphous Ge₂₄Sb₂₄Te₅₂", "family": "chalcogenide glasses", "design": {"Ge": 24, "As": 0, "Sb": 24, "Si": 0, "Ga": 0, "chalcogens": {"Te": 100}}, "nominal_atomic_percent": {"Ge": 24, "Sb": 24, "Te": 52.0}, "method": "One small cell of this glass, which a learned potential quenched from the melt. r²SCAN-D3 in the DFT code relaxed the atoms without spin, in a cell whose volume the potential had set, and HSE06 was run on the result. A gap lies between a cell's highest filled and lowest empty levels at Γ. The gap without tail states leaves about four orbitals per hundred atoms out of each band. The formation energy is from the elements' crystals, with no correction. The quench is many orders of magnitude faster than any real melt's, and the glass has no hydrogen or pores, so a deposited film may be denser or lighter. This composition may crystallise or unmix when it is really melted. In tests r²SCAN-D3 lowered the potential's resting cells by 20 to 75 meV/atom, so the potential's structures are approximate.", "check_against_measurements": "None of these values has been checked against measurements.", "atoms_in_the_cell": {"Ge": 20, "Sb": 20, "Te": 43}, "shows_crystalline_order": false, "formation_energy_ev_per_atom": 0.031, "r2scan_gap_ev": 0.316, "r2scan_gap_without_tail_states_ev": 0.906, "hse06_gap_ev": 0.455, "hse06_gap_without_tail_states_ev": 1.141, "relaxation": {"converged": true, "steps": 12, "energy_change_ev": -1.762, "largest_force_left_ev_per_angstrom": 0.046}, "structure_from_the_learned_potential": {"cubic_cell_side_angstrom": 13.899, "positions_angstrom": {"Ge": [[9.706, 3.569, 2.026], [6.405, 6.121, 10.661], [4.549, 13.567, 5.985], [5.369, 5.397, 7.195], [13.199, 2.453, 11.18], [1.114, 0.863, 11.624], [2.15, 8.545, 5.311], [8.079, 12.075, 6.713], [0.485, 12.315, 11.316], [9.999, 11.623, 13.818], [10.24, 9.463, 11.634], [2.048, 12.721, 5.436], [11.103, 0.505, 6.733], [12.2, 7.04, 9.295], [9.717, 0.752, 10.284], [8.647, 8.195, 7.662], [2.668, 4.05, 12.338], [9.212, 3.24, 10.506], [11.482, 10.78, 8.132], [0.083, 10.38, 7.52]], "Sb": [[7.641, 1.124, 13.596], [11.029, 7.91, 13.856], [3.332, 8.547, 12.267], [7.645, 8.576, 13.069], [12.313, 0.259, 3.125], [6.479, 13.427, 4.056], [3.848, 10.46, 8.498], [7.454, 6.634, 3.972], [4.546, 7.401, 0.794], [12.823, 2.256, 8.551], [4.563, 1.166, 2.564], [0.234, 10.599, 1.007], [7.411, 2.203, 5.022], [11.369, 1.779, 13.021], [4.472, 10.964, 2.68], [11.601, 5.351, 5.363], [2.062, 4.431, 4.84], [0.037, 5.518, 1.065], [13.122, 2.497, 1.349], [1.906, 1.906, 7.909]], "Te": [[9.628, 7.149, 10.318], [7.096, 9.398, 1.797], [2.477, 8.914, 2.373], [0.222, 10.625, 4.88], [8.087, 9.16, 5.152], [5.932, 7.868, 8.322], [0.286, 0.959, 5.215], [5.156, 13.843, 0.122], [11.508, 7.961, 6.807], [0.059, 6.378, 3.979], [0.125, 4.867, 11.723], [1.605, 12.356, 8.473], [6.706, 3.569, 9.898], [11.955, 13.303, 9.483], [10.602, 2.152, 4.438], [10.193, 6.136, 2.963], [4.589, 2.357, 6.091], [3.276, 1.806, 10.456], [3.657, 6.068, 10.66], [8.008, 5.195, 6.353], [9.084, 13.568, 1.644], [10.686, 11.961, 5.604], [1.571, 8.238, 8.048], [8.061, 13.074, 11.532], [2.857, 5.058, 1.126], [12.493, 12.7, 13.432], [4.184, 6.345, 4.869], [6.963, 3.529, 2.477], [6.832, 5.821, 13.468], [10.778, 4.23, 8.609], [2.385, 13.027, 2.725], [5.509, 12.87, 8.34], [5.682, 9.975, 11.593], [2.372, 11.448, 13.133], [13.876, 8.178, 13.328], [1.614, 1.552, 0.207], [1.416, 4.691, 7.582], [11.015, 9.932, 1.89], [8.596, 0.788, 7.787], [9.994, 4.34, 12.796], [4.255, 10.308, 5.58], [12.72, 9.656, 10.481], [8.795, 10.646, 8.99]]}}, "structure_relaxed_by_dft": {"cubic_cell_side_angstrom": 13.899, "positions_angstrom": {"Ge": [[9.788, 3.547, 2.053], [6.62, 6.399, 10.539], [4.538, 13.356, 5.947], [5.389, 5.278, 7.168], [13.499, 2.444, 11.228], [1.253, 0.757, 11.83], [2.232, 8.531, 5.312], [8.031, 12.147, 6.483], [0.356, 12.283, 11.499], [10.063, 11.77, 0.093], [10.083, 9.383, 11.612], [1.975, 12.939, 5.341], [10.949, 0.597, 6.646], [12.266, 7.146, 9.122], [9.328, 0.793, 10.03], [8.529, 8.246, 7.485], [3.011, 3.985, 12.654], [9.341, 3.315, 10.374], [11.307, 11.083, 8.212], [13.806, 10.141, 7.535]], "Sb": [[7.656, 1.21, 13.539], [10.882, 8.025, 0.014], [3.415, 8.163, 12.607], [7.581, 8.382, 12.739], [12.257, 0.458, 3.18], [6.45, 13.199, 3.986], [3.59, 10.484, 8.652], [7.488, 6.635, 3.869], [4.95, 7.335, 1.107], [13.214, 2.197, 8.563], [4.598, 1.014, 2.545], [0.258, 10.539, 1.11], [7.15, 2.094, 4.822], [11.489, 1.739, 12.853], [4.433, 10.805, 2.895], [11.558, 5.571, 5.541], [2.032, 4.356, 4.953], [13.89, 5.551, 0.837], [13.006, 2.546, 1.252], [2.245, 1.596, 8.227]], "Te": [[9.771, 7.065, 10.252], [6.911, 9.566, 1.308], [2.544, 8.808, 2.344], [0.37, 10.848, 4.96], [7.978, 9.173, 4.949], [5.861, 7.75, 8.234], [0.382, 1.204, 5.099], [5.152, 0.001, 13.866], [11.431, 8.244, 6.7], [0.07, 6.319, 4.092], [0.535, 4.865, 11.76], [1.407, 12.271, 8.533], [6.85, 3.795, 9.827], [11.697, 13.517, 9.658], [10.705, 2.5, 4.485], [10.268, 6.17, 3.028], [4.509, 2.226, 5.993], [3.486, 1.65, 10.737], [3.952, 5.981, 10.827], [7.946, 5.078, 6.164], [9.149, 13.81, 1.711], [10.578, 12.169, 5.364], [1.612, 8.083, 8.061], [7.847, 13.155, 11.493], [2.708, 5.166, 1.394], [12.639, 12.772, 13.808], [4.158, 6.282, 4.909], [7.003, 3.435, 2.27], [7.073, 5.74, 13.703], [10.897, 4.113, 8.434], [2.46, 12.884, 2.663], [5.231, 12.958, 8.438], [5.379, 9.805, 11.484], [2.315, 11.302, 13.13], [13.68, 8.233, 13.313], [1.647, 1.623, 0.385], [1.47, 4.424, 7.886], [10.869, 10.012, 2.014], [8.347, 0.847, 7.555], [10.151, 4.288, 12.698], [4.408, 10.2, 5.776], [12.509, 9.695, 10.299], [8.582, 10.695, 8.762]]}}, "run_times": ["a learned potential's quench at 0.5 K/ps in LAMMPS, 4 melts to a run, 4 runs (400 atoms): 6,516 to 6,586 s each on 4 vCPUs (AMD EPYC).", "a learned potential's quench of 6 small cells in LAMMPS (83 atoms): 302 s on 4 vCPUs (AMD EPYC).", "r²SCAN-D3 relaxation, 6 runs (78 to 83 atoms): 138 to 983 s each on 16 vCPUs (AMD EPYC, Intel Xeon).", "r²SCAN-D3 single point, 6 runs (78 to 83 atoms): 10 to 17 s each on 16 vCPUs (AMD EPYC).", "HSE06 single point, 6 runs (78 to 83 atoms): 31 to 134 s each on 16 vCPUs (AMD EPYC, Intel Xeon)."]}